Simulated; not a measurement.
{"property": "local vibrational modes of a defect", "host": "diamond", "formula": "C", "defect": "Ge on a site of C paired with O on a site of C", "symbol": "Ge_C–O_C", "charge": "-1", "space_group_of_the_host": "Fd-3m", "series": ["Local modes of O on a site of C paired with another defect, in diamond", "Local modes of Ge_C–O_C in diamond, by charge", "Local modes of Ge_C–O_C(-1) across hosts"], "method": "Every value is calculated by DFT, and not measured, in the plane-wave PAW program VASP 6.6.1, and is in the meta-GGA r²SCAN unless it's under another method's name. The cell has 96 sites, on the lattice of r²SCAN in our DFT code, with one mean-value k-point, a cutoff of 500 eV and the PAW files C_GW_new, Ge_d and O_GW_new. Its charge has a uniform background, and its forces no correction for that. Each run began with a rough one in PBEsol, from neutral atoms, whose mismatch in charge can set off a BRMIX warning there. The form and spin that it starts from were the lowest at this charge in HSE06, in a search of many sites, shapes and spins in our DFT code, on an earlier build, in which this charge is stable for some Fermi levels. That leaves out states whose carrier spreads into the host's bands. Such a search misses a lower form in about 4% of cases. r²SCAN relaxed that start, and moved the light atom (O#1) by ±0.02 Å along three axes. The other force constants began as the perfect supercell's in r²SCAN, with guessed springs for new bonds. Those that a local mode needs were then calculated, by further moves along it, until at least 95% of it lay along calculated moves. That analysis is by our own code. To compare methods, the screened hybrid HSE06 and the GGAs PBEsol and RPBE were each set to relax the defect in that cell, and to move it there along the highest of those modes, up to three (only the highest of a degenerate set), allowing for a small change in their shape. All keep that one lattice. Each method's own would change its values. There is no dispersion term, spin–orbit coupling, temperature or zero-point expansion of the lattice.", "lab_check": "For modes of heavier atoms, r²SCAN passed a check against 45 measured lines in semiconductors, with none in an oxide. It found no mode for one. Its harmonic values of the rest were 2.0% off on average and 9% at worst, and its changes between defects in one host were 8% off, with the right sign in 269 of the 270 that were over 3%. HSE06 was about 2% off, and PBEsol and RPBE 3 to 4% too low. Over both H and heavier atoms, 45 isotope shifts were 4.6% off. Most of the measured lines were read in abstracts, reviews and tables, and no mode in a gap of the host's bands was among them.", "known_error": "In 95 defects in oxides, nitrides and other crystals with wide gaps, a cell of about twice this size changed local modes by 0.5% on average and 2.6% at most, but for one that relaxed otherwise. A 2×2×2 k-mesh changed those of about 120 defects by 0.2% on average and 3% at most. Harder PAW files at 950 eV changed 115 defects' modes by 0.5% on average and 7% at most. Moving every atom changed three defects' by at most 0.2%. A mode near a band's edge can count as local in one cell and not in another, and one can be missed if it's weakly localised, above all in a gap, or if it lies mostly on a displaced neighbour. Under 1,000 cm⁻¹ HSE06's values, which come from its forces, are now and then rough. ", "definitions": "A local mode here lies outside the perfect crystal's phonon bands (over 1% above their top, or in a gap and 2.5% clear of them), and has at least 30% of its kinetic energy on the light atoms and their neighbours. The defect's other atoms may have modes of their own, which are given apart, and only where they were calculated and lie over 2% above the bands. The point group is that of the atoms within about 3 Å of the defect, to 0.05 Å. Modes that it makes degenerate are given as one, at their mean, since the cell's shape and its k-points can split them, and can lower the point group too. Wavenumbers are harmonic unless they're called anharmonic, and are for each element's commonest isotope. Whether a mode shows in infrared absorption or Raman scattering isn't calculated. A light atom's force constants and own wavenumbers are with every other atom held, along its three principal axes, and aren't lines of a spectrum. Its quartiles are those of the wavenumbers among which its kinetic energy along that axis is shared once all atoms move. Inside the host's bands these are rough, since they rest mostly on the perfect crystal's force constants, and are no sharp lines. A small v is a vacancy.", "notes": ["With a lower form at another charge, this charge is never the lowest in HSE06, at any Fermi level in the gap.", "PBEsol has no values, as by our test it relaxed to another structure, or put the unpaired electrons elsewhere."], "structure_in_r²SCAN": {"shape": "One O lies 0.64 Å from a 4-fold site of C, with 1 C at 1.30 Å and 1 Ge at 1.70 Å. One Ge lies 0.33 Å from a 4-fold site of C, with 1 O at 1.70 Å and 4 C at 1.79 to 2.26 Å. Those two atoms are 1.70 Å apart.", "point_group": "C1", "atoms_Å": {"O#1": "0.000 0.000 0.000", "C#2": "0.861 0.503 -0.837", "Ge#3": "0.444 -1.394 0.869", "C#4": "-1.268 0.478 1.294"}, "largest_force_left_eV/Å": 0.009}, "electrons_in_r²SCAN": {"net_spin_μB": 1, "moments_in_the_atoms'_spheres_μB": {"O#1": 0.09, "C#4": 0.47}, "least_gap_within_one_spin_at_the_k_point_eV": 2.06, "energies_of_other_net_spins_above_it_unrelaxed_eV": {"3 μB": 3.36}}, "top_of_the_host's_phonon_bands_in_r²SCAN": "1349 cm⁻¹, from the force constants of a perfect cell of 216 sites.", "local_modes": [{"r²SCAN_wavenumber_cm⁻¹": 1464, "degeneracy": 1, "lies": "9% above the host's phonon bands", "motion": "It mainly stretches C#2–O#1.", "shares_of_its_kinetic_energy": {"C#2": 0.52, "O#1": 0.38}, "moves_for_a_longest_of_1": {"O#1": "-0.41 -0.43 0.46", "C#2": "0.61 0.46 -0.64"}, "changes_of_bonds_with_those_moves": {"O#1–C#2": 1.72, "O#1–Ge#3": -0.5}, "direction_of_O#1's_move": "3° from a ⟨111⟩ direction", "isotopes_in_r²SCAN": [{"change": "¹⁸O in place of ¹⁶O at O#1", "wavenumber_cm⁻¹": 1434, "shift_cm⁻¹": -30.0}, {"change": "¹³C in place of ¹²C at C#2", "wavenumber_cm⁻¹": 1436, "shift_cm⁻¹": -27.8}], "by_method_cm⁻¹": {"r²SCAN": 1464, "HSE06": 1501, "RPBE": 1418}, "methods'_range_as_%_of_their_mean": 5.7}], "light_atoms_in_r²SCAN": [{"atom": "O#1", "neighbours_Å": {"C#2": 1.302, "Ge#3": 1.702}, "angle_between_them_°": 118, "principal_axes": [{"axis": "-0.43 -0.67 0.61", "force_constant_eV/Å²": 72.3, "own_wavenumber_cm⁻¹": 1109, "quartiles_cm⁻¹": [750, 1020, 1460]}, {"axis": "-0.85 0.53 -0.01", "force_constant_eV/Å²": 29.4, "own_wavenumber_cm⁻¹": 707, "quartiles_cm⁻¹": [430, 650, 830]}, {"axis": "0.31 0.52 0.79", "force_constant_eV/Å²": 11.0, "own_wavenumber_cm⁻¹": 433, "quartiles_cm⁻¹": [310, 310, 430]}]}], "bonds_by_method_Å": {"O#1–C#2": {"r²SCAN": 1.302, "HSE06": 1.3, "RPBE": 1.313}}, "host_crystal": {"primitive_cell_Å": ["0.0000 1.7799 -1.7799", "-1.7799 -1.7799 0.0000", "0.0000 1.7799 1.7799"], "supercell_matrices": {"96 sites": [[2, 4, 4], [0, 4, 1], [-2, 0, 3]]}}, "run_times": ["r²SCAN relaxation, force constants and local modes, in VASP, in the small cell (96 atoms): 1,977 s on 16 vCPUs (AMD EPYC).", "HSE06 relaxation and displacements, in VASP, in the small cell (96 atoms): 1,085 s on 32 vCPUs (Intel Xeon).", "PBEsol relaxation and displacements, in VASP, in the small cell (96 atoms): 682 s on 16 vCPUs (AMD EPYC).", "RPBE relaxation and displacements, in VASP, in the small cell (96 atoms): 544 s on 16 vCPUs (AMD EPYC).", "r²SCAN single point at another spin, in VASP, in the small cell (96 atoms): 115 s on 16 vCPUs (AMD EPYC)."]}